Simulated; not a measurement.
{"formula": "Cs2U3Po2O14", "space_group": "P-1", "property": "orbital make-up of the electronic states", "method": {"name": "r²SCAN, with Löwdin's projections of the states", "program": "our DFT code", "known_error": "In our tests on 61 crystals, our DFT code and VASP agreed within 0.05 eV on a centre and 1 point on a share nine times in ten, but another choice of orbitals often changes a share by 10 to 60% of itself, and typically moves a centre by 0.1 eV, or by 0.3 for an early metal's d and 0.7 for a metal's p."}, "notes": ["Our DFT code projects the states on free atoms' orbitals, made orthogonal by Löwdin's method, and our own script averages over energy, so counts and shares are approximate.", "A shell's centre is the mean energy of the middle 80% of its filled states, over all its element's atoms, and its marks are the means around their 10% and 90% points. Its count includes its share of the bonds, so a formally empty shell has one too.", "What a shell has below the lowest energy that is counted, as in the 2s bands of N, O and F, is left out, so its count can be short.", "Energies are from the valence-band top, and states are counted down to −12 eV, or −17 for Cs 5p. A shell may have gaps between its marks, so its centre is a mean and needn't be a level. Weight in a distant band can pull a mark far out, and the centre too.", "In reality the 5f states of U are much changed by spin–orbit coupling and by correlation, which are left out, so their figures are only a rough guide.", "The shares of the highest filled and the lowest empty state are means over any states that are degenerate with them. Those within 0.3 eV can differ, since a flatter band nearby can outweigh that state.", "The rest of the states lies in shells that aren't named, such as most elements' outer s, or in no orbital, as between the atoms. Most metals' empty p shells aren't projected on, so their neighbours' counts and shares take in part of that weight.", "The empty d shell of Cs isn't projected on, so the other atoms' shares take in part of that weight.", "The d shell of U is wide enough to take in part of the neighbours' states, so its weight in the filled states can be too high.", "These states are calculated without spin–orbit coupling, which would split Cs 5p and Po 6p.", "The remaining notes are on the crystal's structure and ground state.", "Nearly all the compounds of Po from which the hull is built are copies of like elements' compounds, so a missing competing phase is likelier than usual.", "Where empty 5f levels set the gap, that in r²SCAN can be far narrower than a hybrid functional's, and we haven't tested it against measurement.", "With spin–orbit coupling a gap in r²SCAN is usually too narrow, so it needn't be nearer the real one than the gap without."], "structure": {"cell": {"a": 7.004, "b": 7.588, "c": 8.393, "alpha": 110.01, "beta": 102.16, "gamma": 96.46}, "sites": [["Cs", "2i", 0.3009, 0.6206, 0.171], ["U", "1a", 0, 0, 0], ["U", "2i", 0.3925, 0.8337, 0.7598], ["Po", "2i", 0.1642, 0.3332, 0.5014], ["O", "2i", 0.0391, 0.2141, 0.9479], ["O", "2i", 0.0338, 0.8182, 0.7312], ["O", "2i", 0.174, 0.5905, 0.4822], ["O", "2i", 0.3234, 0.9924, 0.0296], ["O", "2i", 0.3838, 0.2692, 0.386], ["O", "2i", 0.3708, 0.0258, 0.6776], ["O", "2i", 0.3829, 0.6182, 0.8182]], "relaxed_in": "r²SCAN", "starting_structure": "a guess, made by putting other elements into another crystal's structure, with its cell estimated from like compounds, by learned potentials and a fit to DFT's volumes"}, "values": {"filled_shells": {"Cs 5p": {"electrons_per_atom": 5.9, "centre_eV": -6.24, "lower_mark_eV": -6.4, "upper_mark_eV": -5.0}, "U 6d": {"electrons_per_atom": 1.7, "centre_eV": -3.22, "lower_mark_eV": -4.8, "upper_mark_eV": -2.1}, "U 5f": {"electrons_per_atom": 2.5, "centre_eV": -1.79, "lower_mark_eV": -3.1, "upper_mark_eV": -0.4}, "Po 6p": {"electrons_per_atom": 1.8, "centre_eV": -4.02, "lower_mark_eV": -5.4, "upper_mark_eV": -1.9}, "O 2p": {"electrons_per_atom": 4.6, "centre_eV": -2.21, "lower_mark_eV": -4.2, "upper_mark_eV": -0.7}}, "shares_within_0.3_eV_of_the_valence_band_top_percent": {"O 2p": 71, "U 5f": 20, "the rest": 9}, "shares_within_0.3_eV_of_the_conduction_band_bottom_percent": {"U 5f": 95, "O 2p": 2, "Po 6p": 1, "the rest": 1}, "shares_of_the_highest_filled_state_percent": {"O 2p": 68, "U 5f": 22, "the rest": 10}, "shares_of_the_lowest_empty_state_percent": {"U 5f": 99}}, "ground_state": {"method": "r²SCAN", "program": "our DFT code", "energy_above_hull_meV_per_atom": 20, "magnetic_order": "none"}, "notes_on_the_results": {"notes": ["The highest energy at which Cs 5p holds most of the states is −6.08 eV, and the next band begins 0.80 eV above that."]}, "run_times": {"this_property": ["Our DFT code, r²SCAN single point with density of states (21 atoms, 4×4×4 k-mesh, 576-point k-mesh for the density of states): 70 s on 16 vCPUs (AMD EPYC)."]}}